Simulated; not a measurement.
{"material": "amorphous Al₅₇Si₃₈Ti₅ oxynitride with 37% N", "family": "silicate, aluminate and oxynitride glasses", "design": {"Al": 57, "Mg": 0, "Sr": 0, "La": 0, "Y": 0, "Sc": 0, "Ta": 0, "Ti": 5, "nitrogen": 37}, "nominal_atomic_percent": {"Al": 23.29, "Si": 15.53, "Ti": 2.04, "O": 37.26, "N": 21.88}, "method": "One small cell of this glass, which a learned potential quenched from the melt. r²SCAN in the DFT code relaxed the atoms without spin, in a cell whose volume the potential had set, and HSE06 was run on the result. A gap lies between a cell's highest filled and lowest empty levels at Γ, so tail and defect states count. The formation energy is from the elements' crystals and O₂ and N₂ molecules, with no correction. The quench is many orders of magnitude faster than any real melt's, and the glass has no hydrogen or pores, so a deposited film may be denser or lighter. This composition may crystallise, unmix or lose nitrogen when it is really melted.", "check_against_measurements": "None of these values has been checked against measurements.", "atoms_in_the_cell": {"Al": 18, "N": 18, "O": 30, "Si": 13, "Ti": 2}, "shows_crystalline_order": false, "formation_energy_ev_per_atom": -2.299, "r2scan_gap_ev": 2.452, "hse06_gap_ev": 3.611, "relaxation": {"converged": true, "steps": 9, "energy_change_ev": -0.108, "largest_force_left_ev_per_angstrom": 0.045}, "structure_from_the_learned_potential": {"cubic_cell_side_angstrom": 9.874, "positions_angstrom": {"Al": [[5.096, 3.424, 7.469], [4.762, 7.28, 4.073], [1.215, 5.012, 5.934], [3.742, 7.759, 1.599], [4.532, 2.618, 0.329], [8.718, 9.124, 0.42], [8.686, 4.621, 9.815], [3.026, 2.783, 4.752], [4.837, 5.089, 2.088], [1.668, 0.426, 5.908], [8.224, 7.031, 7.949], [2.538, 2.952, 7.783], [6.49, 9.342, 2.489], [0.413, 9.382, 2.832], [5.331, 9.702, 9.388], [5.127, 6.624, 7.278], [7.494, 1.944, 8.963], [0.507, 0.317, 8.371]], "N": [[8.281, 2.931, 0.482], [5.094, 6.551, 1.087], [4.058, 1.76, 3.553], [3.871, 3.806, 8.938], [5.421, 7.789, 5.754], [9.681, 3.788, 5.852], [4.754, 8.828, 3.006], [7.196, 2.855, 7.174], [5.233, 4.971, 6.522], [2.352, 4.476, 4.574], [6.27, 0.32, 5.8], [5.717, 1.607, 9.245], [6.825, 1.317, 2.502], [8.274, 7.991, 6.35], [3.31, 9.694, 5.332], [6.803, 8.741, 0.661], [2.211, 9.7, 2.507], [6.254, 3.041, 4.597]], "O": [[0.522, 5.137, 0.008], [1.35, 1.84, 4.807], [0.743, 6.682, 5.911], [2.312, 7.0, 0.637], [1.272, 9.751, 9.845], [9.246, 7.764, 9.179], [7.755, 5.958, 0.671], [4.666, 9.224, 7.827], [8.689, 0.552, 8.884], [7.564, 5.199, 5.498], [1.801, 4.558, 7.58], [9.196, 0.586, 1.795], [3.86, 9.208, 0.458], [0.772, 9.135, 6.964], [7.347, 8.512, 3.815], [3.721, 2.629, 6.459], [3.125, 4.689, 1.946], [6.47, 6.978, 8.504], [9.564, 8.146, 1.796], [3.206, 6.823, 3.284], [0.834, 5.881, 2.651], [8.571, 1.469, 5.242], [9.238, 2.797, 3.143], [3.025, 1.784, 0.627], [0.418, 9.085, 4.584], [8.474, 5.173, 7.998], [5.363, 3.41, 1.827], [5.479, 5.569, 3.775], [3.591, 6.579, 8.132], [1.533, 1.509, 7.525]], "Si": [[9.689, 2.557, 4.7], [3.574, 0.101, 3.592], [2.537, 0.288, 0.876], [2.292, 5.388, 3.169], [4.751, 9.408, 6.241], [6.059, 4.705, 5.1], [8.349, 2.023, 1.949], [7.027, 1.858, 5.69], [7.014, 8.614, 5.398], [8.261, 4.234, 6.638], [6.525, 7.013, 0.36], [5.616, 2.32, 3.134], [0.027, 8.103, 5.862]], "Ti": [[2.73, 5.424, 9.115], [0.553, 6.685, 1.014]]}}, "structure_relaxed_by_dft": {"cubic_cell_side_angstrom": 9.874, "positions_angstrom": {"Al": [[5.113, 3.425, 7.45], [4.776, 7.289, 4.076], [1.224, 5.001, 5.974], [3.733, 7.772, 1.61], [4.537, 2.638, 0.335], [8.699, 9.092, 0.4], [8.685, 4.63, 9.835], [3.049, 2.782, 4.755], [4.849, 5.091, 2.09], [1.708, 0.446, 5.951], [8.208, 7.034, 7.935], [2.569, 2.929, 7.818], [6.496, 9.354, 2.484], [0.408, 9.362, 2.798], [5.324, 9.716, 9.381], [5.124, 6.614, 7.251], [7.492, 1.946, 8.956], [0.486, 0.302, 8.368]], "N": [[8.272, 2.932, 0.473], [5.059, 6.546, 1.064], [4.062, 1.756, 3.535], [3.907, 3.832, 8.926], [5.422, 7.807, 5.757], [9.695, 3.776, 5.88], [4.759, 8.829, 3.0], [7.182, 2.867, 7.153], [5.214, 4.974, 6.495], [2.371, 4.478, 4.624], [6.256, 0.327, 5.787], [5.711, 1.62, 9.235], [6.829, 1.321, 2.51], [8.268, 7.987, 6.339], [3.312, 9.697, 5.316], [6.784, 8.739, 0.65], [2.215, 9.69, 2.486], [6.23, 3.048, 4.596]], "O": [[0.506, 5.152, 0.048], [1.341, 1.825, 4.818], [0.738, 6.673, 5.96], [2.328, 6.978, 0.648], [1.272, 9.76, 9.835], [9.225, 7.766, 9.145], [7.707, 5.938, 0.653], [4.632, 9.255, 7.82], [8.67, 0.541, 8.874], [7.585, 5.195, 5.488], [1.812, 4.532, 7.622], [9.185, 0.587, 1.78], [3.869, 9.229, 0.475], [0.758, 9.154, 6.927], [7.343, 8.528, 3.814], [3.727, 2.602, 6.476], [3.144, 4.657, 2.006], [6.452, 6.982, 8.487], [9.547, 8.134, 1.764], [3.227, 6.821, 3.314], [0.862, 5.896, 2.719], [8.556, 1.472, 5.239], [9.241, 2.801, 3.149], [3.018, 1.802, 0.59], [0.388, 9.014, 4.531], [8.46, 5.168, 7.997], [5.391, 3.422, 1.834], [5.516, 5.594, 3.766], [3.586, 6.577, 8.129], [1.538, 1.508, 7.548]], "Si": [[9.684, 2.558, 4.711], [3.574, 0.099, 3.583], [2.539, 0.303, 0.861], [2.325, 5.381, 3.212], [4.745, 9.413, 6.232], [6.077, 4.715, 5.089], [8.355, 2.025, 1.947], [7.014, 1.861, 5.675], [7.014, 8.625, 5.391], [8.26, 4.233, 6.636], [6.503, 7.009, 0.355], [5.616, 2.323, 3.127], [0.022, 8.096, 5.839]], "Ti": [[2.75, 5.43, 9.108], [0.595, 6.662, 1.077]]}}, "run_times": ["a learned potential's quench at 7 K/ps in LAMMPS, 4 melts to a run, 4 runs (399 to 401 atoms): 3,653 to 3,988 s each on 4 vCPUs (AMD EPYC).", "a learned potential's quench of 6 small cells in LAMMPS (81 atoms): 290 s on 4 vCPUs (AMD EPYC).", "r²SCAN relaxation, 6 runs (78 to 81 atoms): 26 to 97 s each on 16 vCPUs (AMD EPYC, Intel Xeon).", "r²SCAN single point, 6 runs (78 to 81 atoms): 5 to 20 s each on 16 vCPUs (AMD EPYC, Intel Xeon).", "HSE06 single point, 6 runs (78 to 81 atoms): 14 to 44 s each on 16 vCPUs (AMD EPYC, Intel Xeon)."]}